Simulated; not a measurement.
{"formula": "Gd3YAl4O12", "space_group": "Pm", "property": "Bader charges", "method": {"name": "r²SCAN, with Bader's analysis of the density", "program": "our DFT code", "known_error": "In our tests on over 100 crystals, our DFT code's and VASP's mean charges of an element differed by 0.01 e in the median, and by about 0.3 e at most, in perchlorates, where our DFT code's match a calculation with all the electrons."}, "notes": ["A Bader charge is not an oxidation state: in a salt it's usually smaller, and in an alloy it also counts how the atoms share the space.", "Our own script averages the atoms' charges, and gives any maximum of the density on a bond between two like atoms of a non-metal or metalloid to those atoms.", "The remaining notes are on the crystal's structure and ground state.", "The gap in r²SCAN is typically 20 to 30% too narrow, by our tests.", "r²SCAN can choose the wrong magnetic order, or give one to a crystal that really has none."], "caution": "The crystal's structure or ground state is in some doubt; see the notes after the results.", "values": {"mean_charges_e": {"Gd": 2.16, "Y": 2.24, "Al": 2.59, "O": -1.59}, "mean_basin_volumes_Å3": {"Gd": 13.4, "Y": 11.8, "Al": 3.1, "O": 11.8}}, "structure": {"cell": {"a": 5.231, "b": 7.429, "c": 5.313, "beta": 90.11}, "sites": [["Gd", "1a", 0, 0, 0], ["Gd", "1a", 0.4805, 0, 0.4984], ["Gd", "1b", 0.5, 0.5, 0.5834], ["Y", "1b", 0.9805, 0.5, 0.0882], ["Al", "2c", 0.4904, 0.251, 0.041], ["Al", "2c", 0.991, 0.2508, 0.5419], ["O", "1a", 0.5653, 0, 0.0556], ["O", "1a", 0.9153, 0, 0.558], ["O", "1b", 0.0658, 0.5, 0.5207], ["O", "1b", 0.4092, 0.5, 0.0256], ["O", "2c", 0.2039, 0.2107, 0.254], ["O", "2c", 0.2785, 0.2105, 0.7532], ["O", "2c", 0.7052, 0.2907, 0.3271], ["O", "2c", 0.7798, 0.2932, 0.8306]], "relaxed_in": "r²SCAN", "starting_structure": "a guess, made by putting other elements into another crystal's structure, and relaxing or resizing it with learned potentials"}, "ground_state": {"method": "r²SCAN", "program": "our DFT code", "energy_above_hull_meV_per_atom": 2, "magnetic_order": "ferrimagnetic", "kind_of_order_is_decided_in_this_method": false}, "notes_on_the_results": {"notes": ["The remaining notes are on the crystal's structure and ground state.", "The magnetic order is undecided, since the lowest states are too close to rank with confidence."]}, "run_times": {"this_property": ["Our DFT code, r²SCAN single point with Bader charges (20 atoms, 192 k-points, spin-polarised): 90 s on 16 vCPUs (Intel Xeon)."]}}